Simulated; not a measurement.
{"subject": "Diffusion of F along the Σ3 (112)[1-10] symmetric tilt boundary of Rh (fcc)", "series": ["Solutes and the host's own atoms diffusing along the Σ3 (112)[1-10] symmetric tilt boundary of Rh (fcc), in which the moving element changes", "Diffusion of F along grain boundaries of Rh (fcc), in which the boundary changes", "Diffusion of F along the Σ3 (112)[1-10] symmetric tilt boundary of metals, in which the host changes"], "method": "Plane-wave PAW r²SCAN, at a cutoff of 570 eV, with no spin–orbit coupling, zero-point energy, tunnelling or entropy. The periodic cell has 128 sites and one defect, 8.5 Å from its images. Its size is fixed, as are the atoms at its second boundary, 12.6 Å away. The perfect crystal's cell has 108 sites, and meshes that are about as dense. A learned potential proposed the defect's forms and the hops between them, some of several atoms at once, within about 4.5 Å of the boundary. An optimiser of ours then relaxed on r²SCAN's forces the forms that might be lowest, and the forms and saddles of the lowest routes, aiming at 0.03 eV/Å, on 5 k-points and with a Gaussian smearing of 0.25 eV. Those runs had no spin. Hops in which atoms pass from site to site in a ring round the cell were left out. Each relaxed hop was traced from end to end, in steps that move no atom by more than about 1 Å, so a short one may have no points but its ends and its top. No frequencies were calculated. Each energy is a single point on 33 k-points, with a search for lower electronic states, extrapolated from a smearing of 0.15 eV. There the program solves a few k-points and interpolates to the rest, and the search's trials take a coarser mesh. The other methods are such single points on r²SCAN's deciding structures, on 33 k-points, scaled to their own volume of Rh: PBEsol (510 eV, lengths × 0.9943) and RPBE (510 eV, lengths × 1.0142). Lengths, charges and moments are r²SCAN's. A route is a chain of hops that carries F on without end, at least partly along the named direction, and its migration barrier is its highest point over that defect's lowest form. A guest and its vacancy or extra atom travel together, within about half the cell's width, so routes on which they part are left out. Each activation energy counts from the lowest state in its own cell, so where the boundary binds the mover it can have a higher one than the crystal and still carry more. An activation energy adds the cost of forming that defect from the lowest state of F in the same cell, with the host's atoms taken from or given to the perfect crystal.", "known_errors": "In random cases without a gap, a second search, twice as hard and on another potential, changed the easiest direction's value by 0.03 eV on average (2% of the mean value), and by over 0.1 eV in 4 of 32, and the other direction's by 0.02 eV on average (1% of the mean value), and by over 0.1 eV in 3 of 32. In tests, mostly of metals' grain boundaries, a new search in a cell of about twice the area changed the easiest direction's value by 0.15 eV on average (8% of the mean value), and by over 0.1 eV in 7 of 12, and the other direction's by 0.13 eV on average (6% of the mean value), and by over 0.1 eV in 3 of 11. One ordered boundary or interface at 0 K isn't a real one, which is more disordered and has many routes.", "lab_check": "This sort missed its lab check, of activation energies in metals. Differences between guests in one metal were off by 0.41 eV, or 148% of their measured size. Differences between metals' self-diffusion were off by 0.50 eV, or 54% of their measured size. Most guests' measurements are of the triple product, which includes segregation, and were compared with the route's top over the guest in the perfect crystal. The median of three of our higher-energy boundaries stood for a polycrystal. Each was taken in its easiest direction, though a real polycrystal needs the harder ones too.", "clean_boundary": {"method": "r²SCAN", "crystal": "fcc", "sigma": 3, "disorientation_deg": 60.0, "energy_J_m2": 0.969, "excess_volume_A": 0.21, "work_of_separation_J_m2": 4.25, "roomiest_hole_radius_A": 2.03, "roomiest_hole_radius_in_the_bulk_A": 1.9, "repeat_in_coincidence_cells": 1, "found_by": "A search of 2,551 trials on interatomic potentials, ranked by the learned PET-MAD, varied the grains' slide, the boundary's number of atoms and its repeat, at the crystal's composition. r²SCAN relaxed the lowest candidates, and this is the lowest of those that ended soundly, or the simplest that ties with it."}, "in_the_perfect_crystal": [{"defect": "F on a site", "searched": {"PET-MAD": {"starts": 5, "forms": 1}, "r²SCAN": {"forms": 1}}, "forms": [{"form": "A", "F": {"neighbours_A": {"Rh": [2.3, 2.32, 2.32]}, "next_atom_beyond_those_A": 2.74, "Voronoi_volume_A3": 13.7, "from_the_nearest_Rh_site_A": 0.54, "Bader_charge_e": -0.68}, "over_the_lowest_form_eV": {"r²SCAN": 0.0}}], "lowest_form_over_the_lowest_state_of_F_here_eV": {"r²SCAN": 0.0, "PBEsol": 0.0, "RPBE": 0.0}}, {"defect": "F in place of Rh, with one Rh vacancy", "searched": {"PET-MAD": {"starts": 24, "forms": 8, "paths": 136}, "r²SCAN": {"forms": 1, "paths": 1}}, "forms": [{"form": "A", "F": {"neighbours_A": {"Rh": [2.29, 2.3, 2.31, 2.32]}, "next_atom_beyond_those_A": 3.01, "Voronoi_volume_A3": 16.3, "from_the_nearest_Rh_site_A": 1.34, "Bader_charge_e": -0.68}, "emptiest_Rh_site_before_it_was_emptied": {"neighbours_A": {"Rh": [2.69, 2.69, 2.69, 2.69, 2.69, 2.69, 2.69, 2.69, 2.69, 2.69, 2.69, 2.69]}, "next_atom_beyond_those_A": 3.8, "Voronoi_volume_A3": 13.7}, "nearest_atom_to_that_site_now_A": 1.34, "F_to_that_A": 1.34, "over_the_lowest_form_eV": {"r²SCAN": 0.0}}], "lowest_form_over_the_lowest_state_of_F_here_eV": {"r²SCAN": 0.72, "PBEsol": 0.96, "RPBE": 0.68}, "main_hops": [{"hop": 1, "between_forms": ["A", "A"], "atoms_that_move_A": [["Rh", 2.65], ["F", 1.34]], "F_at_the_top": {"neighbours_A": {"Rh": [2.11, 2.43, 2.5, 2.51, 2.57, 2.66, 2.73, 2.77, 2.79]}, "next_atom_beyond_those_A": 2.96, "Voronoi_volume_A3": 12.9, "Bader_charge_e": -0.69}, "top_over_its_two_ends_eV": {"r²SCAN": [1.91, 1.91]}, "top_over_the_lowest_form_eV": {"r²SCAN": 1.91}}], "lowest_route_in_any_direction": {"hops_in_a_repeat": 2, "repeat_A": 2.69, "highest_hop": 1, "migration_barrier_eV": {"r²SCAN": 1.91, "PBEsol": 2.0, "RPBE": 1.81}}}, {"defect": "F as an interstitial", "searched": {"PET-MAD": {"starts": 23, "forms": 2, "paths": 8}, "r²SCAN": {"forms": 2, "paths": 1}}, "forms": [{"form": "A", "F": {"neighbours_A": {"Rh": [1.99, 1.99, 1.99, 1.99]}, "next_atom_beyond_those_A": 3.15, "Voronoi_volume_A3": 11.0, "Bader_charge_e": -0.65}, "over_the_lowest_form_eV": {"r²SCAN": 0.0}}, {"form": "B", "F": {"neighbours_A": {"Rh": [2.13, 2.14, 2.14, 2.16, 2.16, 2.17]}, "next_atom_beyond_those_A": 3.24, "Voronoi_volume_A3": 9.9, "Bader_charge_e": -0.7}, "over_the_lowest_form_eV": {"r²SCAN": 1.04}}], "lowest_form_over_the_lowest_state_of_F_here_eV": {"r²SCAN": 1.42, "PBEsol": 1.62, "RPBE": 1.52}, "main_hops": [{"hop": 1, "between_forms": ["A", "B"], "atoms_that_move_A": [["F", 1.67]], "F_at_the_top": {"neighbours_A": {"Rh": [2.13, 2.14, 2.14, 2.16, 2.16, 2.17]}, "next_atom_beyond_those_A": 3.24, "Voronoi_volume_A3": 9.9, "Bader_charge_e": -0.7}, "top": "Its higher end, as no barrier was found between the two.", "top_over_its_two_ends_eV": {"r²SCAN": [1.04, 0.0]}, "top_over_the_lowest_form_eV": {"r²SCAN": 1.04}}], "lowest_route_in_any_direction": {"hops_in_a_repeat": 2, "repeat_A": 2.69, "highest_hop": 1, "migration_barrier_eV": {"r²SCAN": 1.04, "PBEsol": 0.84, "RPBE": 0.8}}}], "at_the_boundary": [{"defect": "F on a site", "searched": {"PET-MAD": {"starts": 22, "forms": 6}, "r²SCAN": {"forms": 2}}, "forms": [{"form": "A", "F": {"height_A": 1.2, "neighbours_A": {"Rh": [2.13, 2.16]}, "next_atom_beyond_those_A": 2.78, "Voronoi_volume_A3": 15.1, "from_the_nearest_Rh_site_A": 0.8, "Bader_charge_e": -0.67}, "over_the_lowest_form_eV": {"r²SCAN": 0.0}}], "lowest_form_over_the_lowest_state_of_F_here_eV": {"r²SCAN": 0.0, "PBEsol": 0.0, "RPBE": 0.0}}, {"defect": "F in place of Rh, with one Rh vacancy", "searched": {"PET-MAD": {"starts": 148, "forms": 113, "paths": 601}, "r²SCAN": {"forms": 8, "paths": 8, "further_tops_looked_at": 2}}, "forms": [{"form": "A", "F": {"height_A": 0.56, "neighbours_A": {"Rh": [2.14, 2.19, 2.23]}, "next_atom_beyond_those_A": 3.07, "Voronoi_volume_A3": 17.2, "from_the_nearest_Rh_site_A": 1.34, "Bader_charge_e": -0.68}, "emptiest_Rh_site_before_it_was_emptied": {"height_A": 0.53, "neighbours_A": {"Rh": [2.59, 2.59, 2.64, 2.64, 2.65, 2.65, 2.66, 2.69, 2.69, 2.72]}, "next_atom_beyond_those_A": 3.46, "Voronoi_volume_A3": 14.6}, "nearest_atom_to_that_site_now_A": 1.35, "F_to_that_A": 1.35, "over_the_lowest_form_eV": {"r²SCAN": 0.0}}, {"form": "B", "F": {"height_A": 0.39, "neighbours_A": {"Rh": [2.16, 2.19, 2.37]}, "next_atom_beyond_those_A": 2.92, "Voronoi_volume_A3": 17.3, "from_the_nearest_Rh_site_A": 1.19, "Bader_charge_e": -0.68}, "emptiest_Rh_site_before_it_was_emptied": {"height_A": 1.35, "neighbours_A": {"Rh": [2.59, 2.59, 2.64, 2.64, 2.64, 2.66, 2.66, 2.67, 2.67, 2.69, 2.69]}, "next_atom_beyond_those_A": 3.71, "Voronoi_volume_A3": 13.8}, "nearest_atom_to_that_site_now_A": 1.44, "F_to_that_A": 1.44, "over_the_lowest_form_eV": {"r²SCAN": 0.11}}, {"form": "C", "F": {"height_A": 0.16, "neighbours_A": {"Rh": [2.07, 2.11, 2.11]}, "next_atom_beyond_those_A": 3.16, "Voronoi_volume_A3": 16.9, "from_the_nearest_Rh_site_A": 1.6, "Bader_charge_e": -0.67}, "emptiest_Rh_site_before_it_was_emptied": {"height_A": 0.53, "neighbours_A": {"Rh": [2.59, 2.59, 2.64, 2.64, 2.65, 2.65, 2.66, 2.69, 2.69, 2.72]}, "next_atom_beyond_those_A": 3.46, "Voronoi_volume_A3": 14.6}, "nearest_atom_to_that_site_now_A": 1.87, "F_to_that_A": 1.87, "over_the_lowest_form_eV": {"r²SCAN": 0.15}}, {"form": "D", "F": {"height_A": 1.46, "neighbours_A": {"Rh": [2.12, 2.17]}, "next_atom_beyond_those_A": 2.59, "Voronoi_volume_A3": 16.9, "from_the_nearest_Rh_site_A": 1.01, "Bader_charge_e": -0.68}, "emptiest_Rh_site_before_it_was_emptied": {"height_A": 1.35, "neighbours_A": {"Rh": [2.59, 2.59, 2.64, 2.64, 2.64, 2.66, 2.66, 2.67, 2.67, 2.69, 2.69]}, "next_atom_beyond_those_A": 3.71, "Voronoi_volume_A3": 13.8}, "nearest_atom_to_that_site_now_A": 1.77, "F_to_that_A": 1.77, "over_the_lowest_form_eV": {"r²SCAN": 0.2}}, {"form": "E", "F": {"height_A": 1.23, "neighbours_A": {"Rh": [2.15, 2.16]}, "next_atom_beyond_those_A": 2.78, "Voronoi_volume_A3": 15.2, "from_the_nearest_Rh_site_A": 0.76, "Bader_charge_e": -0.67}, "emptiest_Rh_site_before_it_was_emptied": {"height_A": 0.53, "neighbours_A": {"Rh": [2.59, 2.59, 2.64, 2.64, 2.65, 2.65, 2.66, 2.69, 2.69, 2.72]}, "next_atom_beyond_those_A": 3.46, "Voronoi_volume_A3": 14.6}, "nearest_atom_to_that_site_now_A": 2.5, "F_to_that_A": 4.54, "over_the_lowest_form_eV": {"r²SCAN": 0.7}}], "lowest_form_over_the_lowest_state_of_F_here_eV": {"r²SCAN": 0.87, "PBEsol": 1.02, "RPBE": 0.73}, "main_hops": [{"hop": 1, "between_forms": ["B", "D"], "atoms_that_move_A": [["Rh", 2.75], ["F", 1.31]], "F_at_the_top": {"height_A": 0.9, "neighbours_A": {"Rh": [2.08, 2.14, 2.4]}, "next_atom_beyond_those_A": 2.77, "Voronoi_volume_A3": 15.8, "Bader_charge_e": -0.68}, "top_over_its_two_ends_eV": {"r²SCAN": [1.06, 0.97]}, "top_over_the_lowest_form_eV": {"r²SCAN": 1.17}}, {"hop": 2, "between_forms": ["A", "B"], "atoms_that_move_A": [["Rh", 2.41], ["F", 1.2]], "F_at_the_top": {"height_A": 0.04, "neighbours_A": {"Rh": [2.09, 2.18, 2.39, 2.59, 2.62]}, "next_atom_beyond_those_A": 2.84, "Voronoi_volume_A3": 14.1, "Bader_charge_e": -0.69}, "top_over_its_two_ends_eV": {"r²SCAN": [1.18, 1.07]}, "top_over_the_lowest_form_eV": {"r²SCAN": 1.18}}, {"hop": 3, "between_forms": ["E", "D"], "atoms_that_move_A": [["Rh", 2.41], ["F", 1.0]], "F_at_the_top": {"height_A": 1.32, "neighbours_A": {"Rh": [2.15, 2.29, 2.38]}, "next_atom_beyond_those_A": 2.83, "Voronoi_volume_A3": 15.5, "Bader_charge_e": -0.68}, "top_over_its_two_ends_eV": {"r²SCAN": [0.51, 1.01]}, "top_over_the_lowest_form_eV": {"r²SCAN": 1.21}}, {"hop": 4, "between_forms": ["D", "one that isn't listed"], "atoms_that_move_A": [["Rh", 2.4], ["F", 0.84]], "F_at_the_top": {"height_A": 1.26, "neighbours_A": {"Rh": [2.15, 2.17]}, "next_atom_beyond_those_A": 2.66, "Voronoi_volume_A3": 16.6, "Bader_charge_e": -0.68}, "top_over_the_lowest_form_eV": {"r²SCAN": 1.38}}, {"hop": 5, "between_forms": ["one that isn't listed", "one that isn't listed"], "atoms_that_move_A": [["F", 1.9], ["Rh", 1.9]], "F_at_the_top": {"height_A": 0.25, "neighbours_A": {"Rh": [2.13, 2.19, 2.19]}, "next_atom_beyond_those_A": 2.85, "Voronoi_volume_A3": 14.9, "Bader_charge_e": -0.68, "moment_muB": 0.05}, "top_over_the_lowest_form_eV": {"r²SCAN": 1.4}}, {"hop": 6, "between_forms": ["B", "C"], "atoms_that_move_A": [["Rh", 2.66], ["F", 1.54]], "F_at_the_top": {"height_A": 0.1, "neighbours_A": {"Rh": [2.17, 2.17, 2.29, 2.59, 2.65]}, "next_atom_beyond_those_A": 3.0, "Voronoi_volume_A3": 14.5, "Bader_charge_e": -0.68}, "top_over_its_two_ends_eV": {"r²SCAN": [1.33, 1.29]}, "top_over_the_lowest_form_eV": {"r²SCAN": 1.44}}], "lowest_route_along_[1-10]": {"hops_in_a_repeat": 6, "repeat_A": {"[1-10]": 2.69, "[11-1]": 0.0}, "highest_hop": 3, "migration_barrier_eV": {"r²SCAN": 1.21, "PBEsol": 1.28, "RPBE": 1.17}}, "lowest_route_along_[11-1]": {"hops_in_a_repeat": 12, "repeat_A": {"[1-10]": 0.0, "[11-1]": 6.58}, "highest_hop": 6, "migration_barrier_eV": {"r²SCAN": 1.44, "PBEsol": 1.52, "RPBE": 1.4}}}, {"defect": "F as an interstitial", "searched": {"PET-MAD": {"starts": 68, "forms": 12, "paths": 68}, "r²SCAN": {"forms": 1, "paths": 2, "further_tops_looked_at": 8}}, "forms": [{"form": "A", "F": {"height_A": 0.35, "neighbours_A": {"Rh": [2.02, 2.14, 2.16, 2.33, 2.33]}, "next_atom_beyond_those_A": 3.14, "Voronoi_volume_A3": 12.2, "Bader_charge_e": -0.68}, "over_the_lowest_form_eV": {"r²SCAN": 0.0}}], "lowest_form_over_the_lowest_state_of_F_here_eV": {"r²SCAN": 0.4, "PBEsol": 0.41, "RPBE": 0.48}, "main_hops": [{"hop": 1, "between_forms": ["A", "A"], "atoms_that_move_A": [["F", 2.69]], "F_at_the_top": {"height_A": 0.56, "neighbours_A": {"Rh": [2.16, 2.18, 2.18, 2.41, 2.41, 2.44, 2.44]}, "next_atom_beyond_those_A": 2.77, "Voronoi_volume_A3": 10.9, "Bader_charge_e": -0.7}, "top_over_its_two_ends_eV": {"r²SCAN": [0.5, 0.5]}, "top_over_the_lowest_form_eV": {"r²SCAN": 0.5}}, {"hop": 2, "between_forms": ["A", "A"], "atoms_that_move_A": [["F", 3.36]], "F_at_the_top": {"height_A": 0.2, "neighbours_A": {"Rh": [1.92, 1.92, 1.94]}, "next_atom_beyond_those_A": 2.6, "Voronoi_volume_A3": 11.9, "Bader_charge_e": -0.65}, "top_over_its_two_ends_eV": {"r²SCAN": [2.05, 2.05]}, "top_over_the_lowest_form_eV": {"r²SCAN": 2.05}}], "lowest_route_along_[1-10]": {"hops_in_a_repeat": 1, "repeat_A": {"[1-10]": 2.69, "[11-1]": 0.0}, "highest_hop": 1, "migration_barrier_eV": {"r²SCAN": 0.5, "PBEsol": 0.38, "RPBE": 0.4}}, "lowest_route_along_[11-1]": {"hops_in_a_repeat": 2, "repeat_A": {"[1-10]": 0.0, "[11-1]": 6.58}, "highest_hop": 2, "migration_barrier_eV": {"r²SCAN": 2.05, "PBEsol": 2.15, "RPBE": 1.87}}}], "result": {"in the perfect crystal": {"carried_in_r²SCAN_by": "F as an interstitial", "activation_energy_eV": {"r²SCAN": 2.46, "PBEsol": 2.47, "RPBE": 2.32}}, "along [1-10]": {"carried_in_r²SCAN_by": "F as an interstitial", "activation_energy_eV": {"r²SCAN": 0.9, "PBEsol": 0.79, "RPBE": 0.88}}, "along [11-1]": {"carried_in_r²SCAN_by": "F in place of Rh, with one Rh vacancy", "activation_energy_eV": {"r²SCAN": 2.31, "PBEsol": 2.54, "RPBE": 2.13}}, "segregation_energy_eV_negative_if_bound": {"r²SCAN": -1.04, "PBEsol": -1.03, "RPBE": -0.95}, "easiest_top_over_the_lowest_state_in_the_perfect_crystal_eV": {"r²SCAN": -0.15, "PBEsol": -0.24, "RPBE": -0.08}, "easiest_direction_less_the_perfect_crystal_eV": {"r²SCAN": -1.57, "PBEsol": -1.68, "RPBE": -1.45}, "agreement": "The methods agree on the sign. In r²SCAN, PBEsol and RPBE the activation energy is lower along the boundary. They span 0.23 eV, or 14% of the largest.", "with_the_segregation_energy_counted": {"about": "That difference plus the segregation energy is the change in the activation energy of the flux of F, while it's dilute and in equilibrium with the perfect crystal. A strongly bound one soon fills its sites, and then gains less.", "easiest_direction_less_the_perfect_crystal_eV": {"r²SCAN": -2.61, "PBEsol": -2.71, "RPBE": -2.4}, "agreement": "The methods agree on the sign. In r²SCAN, PBEsol and RPBE that flux has a lower activation energy along the boundary. They span 0.31 eV, or 11% of the largest."}, "log10_rates": {"about": "The common logarithm of (kT/h) exp(−E/kT), per second, with that activation energy as E. The prefactor is assumed, and entropies and correlation are left out, so it may be off by a few powers of ten.", "at_100_C": {"easiest direction": {"r²SCAN": 0.7, "PBEsol": 2.2, "RPBE": 1.0, "spread": 1.5}, "perfect crystal": {"r²SCAN": -20.3, "PBEsol": -20.5, "RPBE": -18.4, "spread": 2.1}}, "at_400_C": {"easiest direction": {"r²SCAN": 6.4, "PBEsol": 7.2, "RPBE": 6.6, "spread": 0.8}, "perfect crystal": {"r²SCAN": -5.3, "PBEsol": -5.3, "RPBE": -4.2, "spread": 1.1}}}}, "structures": {"of": "F as an interstitial, at the boundary, relaxed in r²SCAN", "cell_A": [[5.3749, 6.5829, 0.0], [-5.3749, 6.5829, 0.0], [0.0, 0.0, 25.2378]], "boundary_at_z_A": 12.62, "symbols": "Rh Rh Rh Rh Rh Rh Rh Rh Rh Rh Rh Rh Rh Rh Rh Rh Rh Rh Rh Rh Rh Rh Rh Rh Rh Rh Rh Rh Rh Rh Rh Rh Rh Rh Rh Rh Rh Rh Rh Rh Rh Rh Rh Rh Rh Rh Rh Rh Rh Rh Rh Rh Rh Rh Rh Rh Rh Rh Rh Rh Rh Rh Rh Rh Rh Rh Rh Rh Rh Rh Rh Rh Rh Rh Rh Rh Rh Rh Rh Rh Rh Rh Rh Rh Rh Rh Rh Rh Rh Rh Rh Rh Rh Rh Rh Rh Rh Rh Rh Rh Rh Rh Rh Rh Rh Rh Rh Rh Rh Rh Rh Rh Rh Rh Rh Rh Rh Rh Rh Rh Rh Rh Rh Rh Rh Rh Rh Rh F", "lowest_form_A": [[-2.02, 8.16, 0.53], [-0.67, 12.62, 1.35], [-2.02, 10.4, 1.97], [-2.02, 7.1, 23.27], [-0.67, 9.33, 23.89], [-2.02, 11.45, 24.7], [0.67, 1.58, 0.53], [2.02, 6.04, 1.35], [0.67, 3.81, 1.97], [0.67, 0.52, 23.27], [2.02, 2.74, 23.89], [0.67, 4.87, 24.7], [0.67, 8.16, 0.53], [2.02, 12.62, 1.35], [0.67, 10.4, 1.97], [0.67, 7.1, 23.27], [2.02, 9.33, 23.89], [0.67, 11.45, 24.7], [3.36, 8.16, 0.53], [4.7, 12.62, 1.35], [3.36, 10.4, 1.97], [3.36, 7.1, 23.27], [4.7, 9.33, 23.89], [3.36, 11.45, 24.7], [-0.67, 8.24, 2.81], [-2.02, 12.62, 3.63], [-0.67, 10.44, 4.31], [-2.02, 8.25, 5.14], [-0.67, 12.66, 5.92], [-2.02, 10.45, 6.62], [-0.67, 8.27, 7.45], [-2.04, 12.68, 8.2], [-0.67, 10.46, 8.9], [-2.02, 8.28, 9.79], [-0.67, 12.62, 10.32], [-2.01, 10.49, 11.21], [-0.68, 8.37, 12.1], [-0.68, 11.24, 13.28], [-2.0, 7.08, 13.94], [-0.67, 9.24, 14.7], [-2.02, 11.47, 15.5], [-0.67, 7.08, 16.28], [-2.02, 9.28, 17.01], [-0.67, 11.49, 17.8], [-2.01, 7.1, 18.59], [-0.67, 9.3, 19.32], [-2.02, 11.5, 20.11], [-0.67, 7.11, 20.93], [-2.02, 9.3, 21.61], [-0.67, 11.51, 22.43], [2.02, 1.65, 2.81], [0.67, 6.04, 3.62], [2.01, 3.85, 4.32], [0.67, 1.67, 5.13], [2.0, 6.07, 5.92], [0.67, 3.87, 6.63], [2.02, 1.69, 7.45], [0.67, 6.1, 8.26], [2.01, 3.91, 8.93], [0.66, 1.72, 9.8], [2.03, 6.15, 10.64], [0.72, 3.95, 11.18], [2.0, 1.8, 12.1], [2.03, 4.95, 13.17], [0.73, 0.53, 14.05], [2.02, 2.73, 14.64], [0.67, 4.9, 15.46], [2.02, 0.52, 16.28], [0.68, 2.72, 17.0], [2.0, 4.9, 17.81], [0.68, 0.52, 18.59], [2.02, 2.72, 19.32], [0.67, 4.92, 20.11], [2.02, 0.53, 20.91], [0.67, 2.71, 21.61], [2.02, 4.93, 22.43], [2.01, 8.24, 2.81], [0.67, 12.62, 3.63], [2.02, 10.44, 4.32], [0.67, 8.25, 5.14], [2.03, 12.65, 5.92], [0.67, 10.45, 6.62], [2.01, 8.27, 7.45], [0.7, 12.68, 8.2], [2.02, 10.49, 8.93], [0.68, 8.28, 9.79], [2.0, 12.73, 10.64], [0.66, 10.49, 11.21], [2.02, 8.38, 12.1], [2.0, 11.53, 13.17], [0.66, 7.08, 13.94], [2.0, 9.31, 14.64], [0.68, 11.47, 15.5], [2.01, 7.1, 16.28], [0.67, 9.28, 17.01], [2.02, 11.49, 17.81], [0.67, 7.1, 18.59], [2.01, 9.31, 19.32], [0.67, 11.5, 20.11], [2.01, 7.11, 20.91], [0.67, 9.3, 21.61], [2.02, 11.51, 22.43], [4.7, 8.24, 2.81], [3.36, 12.62, 3.62], [4.7, 10.43, 4.32], [3.36, 8.26, 5.13], [4.7, 12.65, 5.93], [3.36, 10.46, 6.63], [4.7, 8.28, 7.45], [3.36, 12.68, 8.26], [4.7, 10.49, 8.94], [3.36, 8.3, 9.8], [4.7, 12.73, 10.65], [3.31, 10.54, 11.18], [4.7, 8.71, 12.22], [4.7, 11.49, 13.16], [3.3, 7.12, 14.05], [4.7, 9.31, 14.72], [3.35, 11.49, 15.46], [4.7, 7.11, 16.3], [3.35, 9.3, 17.0], [4.7, 11.48, 17.8], [3.35, 7.1, 18.59], [4.7, 9.3, 19.31], [3.36, 11.5, 20.11], [4.7, 7.11, 20.91], [3.36, 9.3, 21.61], [4.7, 11.51, 22.43], [-0.67, -0.03, 12.27]], "top_of_the_easiest_route_A": [[-2.02, 8.16, 0.53], [-0.67, 12.62, 1.35], [-2.02, 10.4, 1.97], [-2.02, 7.1, 23.27], [-0.67, 9.33, 23.89], [-2.02, 11.45, 24.7], [0.67, 1.58, 0.53], [2.02, 6.04, 1.35], [0.67, 3.81, 1.97], [0.67, 0.52, 23.27], [2.02, 2.74, 23.89], [0.67, 4.87, 24.7], [0.67, 8.16, 0.53], [2.02, 12.62, 1.35], [0.67, 10.4, 1.97], [0.67, 7.1, 23.27], [2.02, 9.33, 23.89], [0.67, 11.45, 24.7], [3.36, 8.16, 0.53], [4.7, 12.62, 1.35], [3.36, 10.4, 1.97], [3.36, 7.1, 23.27], [4.7, 9.33, 23.89], [3.36, 11.45, 24.7], [-0.67, 8.24, 2.81], [-2.02, 12.62, 3.63], [-0.67, 10.43, 4.32], [-2.02, 8.25, 5.14], [-0.68, 12.65, 5.93], [-2.02, 10.45, 6.64], [-0.67, 8.26, 7.45], [-2.03, 12.66, 8.24], [-0.67, 10.47, 8.94], [-2.0, 8.28, 9.78], [-0.74, 12.66, 10.45], [-2.01, 10.47, 11.24], [-0.67, 8.33, 12.1], [-0.69, 11.41, 13.24], [-2.04, 7.09, 13.96], [-0.68, 9.28, 14.65], [-2.03, 11.48, 15.48], [-0.67, 7.11, 16.27], [-2.02, 9.3, 17.0], [-0.68, 11.49, 17.8], [-2.01, 7.11, 18.59], [-0.67, 9.31, 19.31], [-2.02, 11.51, 20.11], [-0.67, 7.11, 20.92], [-2.02, 9.3, 21.61], [-0.67, 11.51, 22.43], [2.02, 1.65, 2.81], [0.67, 6.04, 3.62], [2.01, 3.85, 4.32], [0.67, 1.67, 5.13], [2.01, 6.06, 5.92], [0.67, 3.87, 6.64], [2.02, 1.68, 7.45], [0.67, 6.08, 8.25], [2.01, 3.89, 8.95], [0.67, 1.72, 9.77], [2.01, 6.11, 10.64], [0.67, 3.9, 11.23], [2.06, 1.87, 12.1], [2.02, 4.97, 13.17], [0.67, 0.54, 14.12], [2.02, 2.75, 14.63], [0.67, 4.92, 15.46], [2.02, 0.53, 16.3], [0.67, 2.73, 16.99], [2.01, 4.91, 17.8], [0.67, 0.52, 18.59], [2.01, 2.73, 19.31], [0.67, 4.92, 20.11], [2.02, 0.53, 20.91], [0.67, 2.72, 21.61], [2.02, 4.93, 22.43], [2.02, 8.24, 2.81], [0.67, 12.62, 3.64], [2.02, 10.43, 4.32], [0.67, 8.25, 5.13], [2.02, 12.65, 5.93], [0.67, 10.44, 6.63], [2.01, 8.26, 7.45], [0.67, 12.67, 8.2], [2.01, 10.47, 8.94], [0.67, 8.25, 9.78], [2.08, 12.67, 10.45], [0.67, 10.42, 11.24], [2.01, 8.33, 12.1], [2.03, 11.42, 13.24], [0.67, 7.09, 13.96], [2.02, 9.28, 14.65], [0.67, 11.47, 15.5], [2.01, 7.11, 16.27], [0.67, 9.29, 17.0], [2.02, 11.49, 17.8], [0.67, 7.1, 18.59], [2.01, 9.31, 19.31], [0.67, 11.51, 20.11], [2.01, 7.11, 20.92], [0.67, 9.3, 21.61], [2.02, 11.51, 22.43], [4.7, 8.24, 2.81], [3.36, 12.62, 3.63], [4.7, 10.43, 4.32], [3.36, 8.25, 5.13], [4.71, 12.64, 5.92], [3.36, 10.45, 6.64], [4.7, 8.27, 7.45], [3.37, 12.66, 8.24], [4.7, 10.48, 8.95], [3.34, 8.28, 9.78], [4.71, 12.69, 10.64], [3.35, 10.47, 11.24], [4.65, 8.46, 12.1], [4.7, 11.55, 13.17], [3.38, 7.09, 13.96], [4.7, 9.33, 14.63], [3.37, 11.48, 15.48], [4.69, 7.11, 16.3], [3.36, 9.3, 16.99], [4.7, 11.49, 17.8], [3.36, 7.11, 18.59], [4.7, 9.31, 19.31], [3.36, 11.5, 20.11], [4.7, 7.11, 20.91], [3.36, 9.3, 21.61], [4.7, 11.51, 22.43], [0.67, -0.1, 12.06]]}, "run_times": ["search for forms and paths on the learned potential PET-MAD, 19 runs (107 to 129 atoms): 2 to 731 s each on 8 vCPUs (AMD EPYC, Intel Xeon).", "search for forms and paths on the learned potential PET-MAD, 2 runs (127 to 129 atoms): 1,260 to 2,752 s each on 16 vCPUs (AMD EPYC, Intel Xeon).", "r²SCAN relaxations of forms, paths and saddles in the DFT code, 26 runs (127 to 129 atoms): 254 to 6,218 s each on 16 vCPUs (AMD EPYC, Intel Xeon).", "r²SCAN single point, with a search for lower electronic states, in the DFT code, 21 runs (107 to 129 atoms): 44 to 84 s each on one H100.", "PBEsol stresses of the perfect crystal, for its lattice, in the DFT code (1 atoms): 6 s on 16 vCPUs (AMD EPYC).", "PBEsol single point, with a search for lower electronic states, in the DFT code, 15 runs (107 to 129 atoms): 22 to 34 s each on one H100.", "RPBE stresses of the perfect crystal, for its lattice, in the DFT code (1 atoms): 5 s on 16 vCPUs (AMD EPYC).", "RPBE single point, with a search for lower electronic states, in the DFT code, 15 runs (107 to 129 atoms): 24 to 46 s each on one H100.", "r²SCAN single point, with a search for lower electronic states, in the DFT code, 2 runs (108 to 128 atoms): 765 to 1,709 s each on 16 vCPUs (AMD EPYC 9755, Intel Xeon).", "PBEsol single point, with a search for lower electronic states, in the DFT code (128 atoms): 440 s on 16 vCPUs (Intel Xeon).", "RPBE single point, with a search for lower electronic states, in the DFT code (128 atoms): 611 s on 16 vCPUs (AMD EPYC).", "r²SCAN relaxations of forms, paths and saddles in the DFT code, 6 runs (107 to 109 atoms): 191 to 1,202 s each on 8 vCPUs (AMD EPYC, Intel Xeon)."]}